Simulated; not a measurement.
{"formula": "Ag2Se2O7", "space_group": "P-1", "property": "band gap", "method": {"name": "HSE06, without phonons or spin–orbit coupling, but for the values that name the coupling", "program": "dft", "known_error": "In our tests on 80 compounds of Cu or Ag, HSE06 missed the measured gap by 0.35 eV on average, and was usually too narrow."}, "notes": ["Coordinates of k are in the reciprocal axes of the conventional cell."], "caution": "The crystal's structure or ground state is in some doubt; see the notes after the results.", "structure": {"cell": {"a": 7.058, "b": 6.978, "c": 7.092, "alpha": 65.54, "beta": 84.67, "gamma": 81.64}, "sites": [["Ag", "2i", 0.0898, 0.2611, 0.2444], ["Ag", "2i", 0.3789, 0.7146, 0.4148], ["Se", "2i", 0.1171, 0.2339, 0.728], ["Se", "2i", 0.3979, 0.7986, 0.8715], ["O", "2i", 0.035, 0.865, 0.3568], ["O", "2i", 0.0243, 0.3586, 0.8702], ["O", "2i", 0.2623, 0.7374, 0.7361], ["O", "2i", 0.2567, 0.0175, 0.9171], ["O", "2i", 0.2653, 0.3589, 0.5403], ["O", "2i", 0.4116, 0.1007, 0.2593], ["O", "2i", 0.4295, 0.6369, 0.111]], "relaxed_in": "r²SCAN", "starting_structure": "a guess, made by putting other elements into another crystal's structure, and relaxing or resizing it with learned potentials"}, "values": {"band_gap_eV": 2.59, "gap_type": "indirect", "valence_top_at": "zone-boundary point k = (0, 0, 0.5)", "conduction_bottom_at": "Γ", "least_direct_gap_eV": 2.68, "least_direct_gap_at": "Γ", "band_gap_with_spin_orbit_eV": 2.55}, "ground_state": {"method": "r²SCAN", "program": "dft", "energy_above_hull_meV_per_atom": 20, "band_gap_eV": 1.27, "magnetic_order": "none"}, "notes_on_the_results": {"notes": ["The gap with spin–orbit coupling is HSE06's, less the 0.04 eV that the coupling takes from the gap in r²SCAN on this structure.", "The remaining notes are on the crystal's structure and ground state.", "Learned potentials relaxed some other structures of this formula and put them higher, and DFT didn't calculate them, so one may still be lower."]}, "run_times": {"this_property": ["HSE06 single point with band energies (22 atoms, 48 k-points, bands at 4 k-points): 39 s on 32 vCPUs (AMD EPYC).", "r²SCAN+SOC single point with band energies (22 atoms, 36 k-points, with a search for the band edges over many further k-points): 26 s on 16 vCPUs (AMD EPYC).", "Together these used 28 vCPU-minutes.", "Of these, the runs added for a study of the band edges with spin–orbit coupling (methods run: r²SCAN+SOC) used 6.9 vCPU-minutes.", "A calculation may also rest on runs that weren't added for it."]}}